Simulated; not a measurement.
{"formula": "K2CuH2F8", "space_group": "P2_1/c", "property": "effective masses", "method": {"name": "r²SCAN without spin–orbit coupling or phonons, as the bare bands' conductivity masses, averaged over each edge's carriers at 300 K", "program": "The DFT code and BoltzTraP2 26.3.1"}, "notes": ["A carrier's mass is the harmonic mean over directions.", "The distance to the next band is the least at one k-point, among the states within 0.1 eV of the edge.", "A density-of-states mass is that of one band with both spins which would hold as many carriers.", "The moments are held in their order, which a real crystal may have lost at 300 K. Another order, even of nearly the same energy, can halve or double a heavy mass.", "Values are capped at 50 mₑ. A heavier mass is only rough, and the interpolation's noise can make it far too light.", "Coordinates of k are in the reciprocal axes of the conventional cell.", "The remaining notes are on the crystal's structure and ground state.", "r²SCAN can choose the wrong magnetic order, or give one to a crystal that really has none."], "caution": "Some of these results are doubtful; see the notes after them.", "values": {"electron_mass_mₑ": 48, "electron_masses_by_direction_mₑ": {"along a": 19, "normal to the ab plane": "over 50", "along b": "over 50"}, "electron_density_of_states_mass_mₑ": 17, "effective_density_of_conduction_states_at_300_K_per_cm3": 1.8e+21, "conduction_bottom_at": "near k = (0.49, 0, −0.34)", "distance_to_the_next_conduction_band_of_its_spin_eV": 0.0, "distance_to_the_conduction_bottom_of_the_other_spin_eV": 0.51, "hole_mass_mₑ": 20, "hole_masses_by_direction_mₑ": {"along b": 13, "at 4° from c": 18, "at 4° from the normal to the bc plane": 48}, "hole_density_of_states_mass_mₑ": 8.0, "effective_density_of_valence_states_at_300_K_per_cm3": 5.6e+20, "valence_top_at": "zone-boundary point k = (0.5, 0, 0)", "distance_to_the_next_valence_band_of_its_spin_eV": 0.0, "distance_to_the_valence_top_of_the_other_spin_eV": 0.45}, "structure": {"cell": {"a": 5.184, "b": 8.037, "c": 8.315, "beta": 92.65}, "sites": [["K", "4e", 0.4226, 0.1845, 0.7112], ["Cu", "2a", 0, 0, 0], ["H", "4e", 0.1374, 0.6706, 0.0536], ["F", "4e", 0.0932, 0.2291, 0.9608], ["F", "4e", 0.1647, 0.0079, 0.1921], ["F", "4e", 0.2855, 0.5668, 0.4123], ["F", "4e", 0.3007, 0.6098, 0.0613]], "relaxed_in": "r²SCAN", "starting_structure": "a guess, made by putting other elements into another crystal's structure, and relaxing or resizing it with learned potentials"}, "ground_state": {"method": "r²SCAN", "program": "dft", "energy_above_hull_meV_per_atom": 0, "magnetic_order": "ferromagnetic", "kind_of_order_is_decided_in_this_method": false}, "notes_on_the_results": {"notes": ["The conduction band comes within 0.02 eV of its bottom at the zone-boundary point k = (0.5, 0, 0) too.", "Electrons, whose edge lies at a point near k = (0.49, 0, −0.34): 19.3 mₑ along a, 110 normal to the ab plane and 520 along b, with a harmonic mean of 47.9. Their band comes within 0.02 eV of that edge at the zone-boundary point k = (0.5, 0, 0), where the gap counts as direct. Their density-of-states mass, that of one band with both spins which would hold as many carriers as all their valleys do, is 16.9 mₑ. At the edge's own wavevector, the next band of its spin lies 0.01 eV higher. Among the states within 0.1 eV of the edge, that vertical distance falls to zero. The other spin's edge lies about 0.51 eV higher.", "The gap of these bands, 0.93 eV, is well under HSE06's, 2.59, but HSE06 can overstate the gaps of such compounds, so either may be the nearer.", "The remaining notes are on the crystal's structure and ground state.", "The magnetic order is undecided, since the lowest states are too close to rank with confidence.", "Without a U, the gap in r²SCAN of a compound with moments on an open d shell can be several times too narrow."], "on_the_method": {"known_error": "We have no test on magnets or on bands as narrow as its electrons' and holes', whose masses depend strongly on the functional, and whose real carriers often hop as small polarons."}}, "run_times": {"this_property": ["r²SCAN single point with band energies, 5 runs (26 atoms, 112 k-points, spin-polarised): from 15 s (bands at 1 k-point) to 99 s (bands at 320 k-points) on 16 vCPUs, summing to 5.2 min.", "BoltzTraP2, band interpolation and Boltzmann transport (26 atoms, 8 bands, 182 irreducible k-points): 4 s on 4 vCPUs (AMD EPYC).", "Together these used 83 vCPU-minutes."]}}